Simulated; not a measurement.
{"property": "how strain changes a point defect's energies", "host": "diamond", "formula": "C", "defect": "Ge on a site of C paired with a vacancy of C", "symbol": "Ge_C–v_C", "method": "Plane-wave PAW DFT, in a supercell of 256 sites with one k-point away from Γ, Gaussian smearing of 0.01 eV and no symmetry, at 0 K and without vibrations, dispersion or spin–orbit coupling. Each charge starts from its own lowest site, structure and spin, which a search of many sites, rebonded shapes and random moves had found in r²SCAN and HSE06, without strain and with an older build. HSE06 relaxed the atoms to 0.005 eV/Å without strain, and to 0.01 at each strain of the series. DD-r²SCAN and r²SCAN each moved the atoms again, without strain. Each method has its own lattice and elastic constants, and its cutoff's middle is 390 eV in HSE06, 450 eV in DD-r²SCAN and 450 eV in r²SCAN. DD-r²SCAN is a dielectric-dependent global hybrid on r²SCAN, whose 17.3% of exact exchange is the inverse of r²SCAN's optical permittivity. G₀W₀ gives only the slope of the host's gap, on r²SCAN's orbitals and lattice and among 6×6×6 k-points. Each relaxed cell was searched for lower electronic states, with an open shell's net spin held. A strained one starts from the unstrained structure and magnetic order, so another form may come lower under strain. Dipoles come from the stress less the perfect supercell's, averaged over the defect's own symmetry. Charged formation energies have Kumagai and Oba's correction, with r²SCAN's static permittivity and its slope in the strain. Their dipoles take the band edge's own slope, in place of the program's estimated offset.", "known_error": "Against measurements, and as a share of their mean size, HSE06 missed the volumes of 12 dopants in Si, Ge, GaAs and diamond by 20% on average, the pressure shifts of 16 levels in Si, Ge, GaAs and InP by 19%, and the traceless dipoles of 6 defects in Si and diamond by 26%, with every clear sign right. Most of those levels' shifts are largely the band's own. No other host was checked, and so no oxide or nitride.", "definitions": "Strain and stress are positive in tension. The conventional cell's a lies along x and its b in the plane of x and y, and tensors are listed as xx, yy, zz, yz, xz and xy. The elastic dipole is minus the formation energy's slope in the strain, with the atoms' chemical potentials fixed. The relaxation volume is that energy's slope in the pressure, where 1 Å³ is 6.24 meV/GPa. It's the crystal's change of volume at a fixed number of sites. An atom's listed neighbours are only its nearest, and may leave out bonds that are over about a tenth longer. So these volumes and the series leave out the new site that a vacancy's atom may take elsewhere, which its formation volume and enthalpy would include. A charged defect's values depend on where its electrons go, and have the Fermi level tied to the valence band's top unless they name the conduction band. Where a strain splits either edge, dipoles and slopes take its mean, while the series takes the highest valence state and the lowest conduction one. Under biaxial strain the crystal is a film on the named plane with a free face, and under uniaxial stress a bar along the named direction with free sides, both by linear elasticity. Slopes are for the printed orientation under each equivalent plane or direction. The series takes at each sign the one that lowers the energy most, as if the defect could turn. Each charge is oriented and turned by itself, so the difference of two charges' printed slopes needn't be a level's.", "notes": ["By the search it can also take the charge +1, at which it wasn't strained."], "host_crystal": {"space_group": "Fd-3m", "a_b_c_Å": {"HSE06": [3.545, 3.545, 3.545], "DD-r²SCAN": [3.546, 3.546, 3.546], "r²SCAN": [3.56, 3.56, 3.56]}, "volume_per_atom_Å3": {"HSE06": 5.57, "DD-r²SCAN": 5.57, "r²SCAN": 5.64}, "bulk_modulus_GPa": {"HSE06": 471, "DD-r²SCAN": 471, "r²SCAN": 451}, "elastic_constants_in_HSE06_GPa": {"C11": 1138, "C12": 137, "C44": 609}, "band_gap_eV": {"HSE06": 5.33, "DD-r²SCAN": 5.62, "r²SCAN": 4.36}, "gap_under_pressure_meV_per_GPa": {"HSE06": 5.3, "DD-r²SCAN": 5.4, "r²SCAN": 5.1, "G₀W₀": 6.2}, "dipole_to_add_per_unit_charge_for_the_conduction_band_in_HSE06_eV": [2.5, 2.5, 2.5, 0.0, 0.0, 0.0]}, "states": [{"charge": 0, "net_spin_μB": 2, "structure_in_HSE06": {"point_group_within_0.04_Å": "-3m", "in_words": "One Ge lies between the sites, with 6 C at 2.01 Å. A site of C, which in the perfect crystal has 4 neighbours at a mean 1.53 Å, is empty, with 3 C at 1.65 Å from its middle. A second has the same distances. The largest moments, in μB, are 0.19 on C, 0.19 on C, 0.19 on C and 0.19 on C.", "nearest_atoms_Å": ["Ge 0.00 0.00 0.00", "C 1.37 -0.56 -1.37", "C -1.37 0.56 1.37", "C -0.56 1.37 -1.37", "C -1.37 -1.37 -0.56", "C 0.56 -1.37 1.37", "C 1.37 1.37 0.56"]}, "Bader_charges_and_volumes_in_HSE06": "Ge +1.59 e and 7.7 Å³", "elastic_dipole_eV": {"HSE06": [15.3, 15.3, 15.3, 14.4, 14.4, -14.4], "DD-r²SCAN": [15.3, 15.3, 15.3, 14.7, 14.7, -14.7], "r²SCAN": [14.9, 14.9, 14.9, 14.4, 14.4, -14.4]}, "relaxation_volume_Å3": {"HSE06": 5.2, "DD-r²SCAN": 5.2, "r²SCAN": 5.3}, "slopes_of_the_formation_energy": {"meV_per_%_of_biaxial_strain": {"(0 0 1), (0 1 0), (1 0 0)": {"HSE06": -270, "DD-r²SCAN": -272, "r²SCAN": -266}}, "meV_per_%_of_strain_under_uniaxial_stress": {"[1 1 0], [1 0 -1], [0 1 -1]": {"HSE06": 12, "DD-r²SCAN": 14, "r²SCAN": 14}, "[1 -1 0], [0 1 1], [1 0 1]": {"HSE06": -279, "DD-r²SCAN": -284, "r²SCAN": -277}}}}, {"charge": -1, "net_spin_μB": 1, "structure_in_HSE06": {"point_group_within_0.04_Å": "2/m", "in_words": "One Ge lies between the sites, with 6 C at 2.00 to 2.02 Å. A site of C, which in the perfect crystal has 4 neighbours at a mean 1.53 Å, is empty, with 3 C at 1.64 to 1.65 Å from its middle. A second has the same distances. The largest moments, in μB, are 0.20 on C and 0.20 on C.", "nearest_atoms_Å": ["Ge 0.00 0.00 0.00", "C 1.36 1.35 -0.56", "C -1.36 -1.35 0.56", "C 0.56 -1.35 -1.36", "C -0.56 1.35 1.36", "C 1.37 -0.56 1.37", "C -1.37 0.56 -1.37"]}, "Bader_charges_and_volumes_in_HSE06": "Ge +1.74 e and 7.3 Å³", "elastic_dipole_eV": {"HSE06": [17.2, 12.9, 17.2, -14.5, -17.1, -14.5], "DD-r²SCAN": [17.2, 12.7, 17.2, -14.9, -17.4, -14.9], "r²SCAN": [16.7, 12.4, 16.7, -14.5, -17.0, -14.5]}, "relaxation_volume_Å3": {"HSE06": 5.4, "DD-r²SCAN": 5.3, "r²SCAN": 5.4}, "relaxation_volume_with_the_Fermi_level_at_the_conduction_band_Å3": {"HSE06": 4.5, "DD-r²SCAN": 4.5, "r²SCAN": 4.6}, "slopes_of_the_formation_energy": {"meV_per_%_of_biaxial_strain": {"(0 0 1), (1 0 0)": {"HSE06": -259, "DD-r²SCAN": -261, "r²SCAN": -255}, "(0 1 0)": {"HSE06": -314, "DD-r²SCAN": -317, "r²SCAN": -308}}, "meV_per_%_of_strain_under_uniaxial_stress": {"[1 1 0], [0 1 1]": {"HSE06": 18, "DD-r²SCAN": 21, "r²SCAN": 21}, "[1 -1 0], [0 1 -1]": {"HSE06": -275, "DD-r²SCAN": -280, "r²SCAN": -273}, "[1 0 -1]": {"HSE06": -328, "DD-r²SCAN": -332, "r²SCAN": -324}, "[1 0 1]": {"HSE06": 17, "DD-r²SCAN": 19, "r²SCAN": 20}}}}, {"charge": -2, "net_spin_μB": 0, "structure_in_HSE06": {"point_group_within_0.04_Å": "-3m", "in_words": "One Ge lies between the sites, with 6 C at 2.00 Å. A site of C, which in the perfect crystal has 4 neighbours at a mean 1.53 Å, is empty, with 3 C at 1.64 Å from its middle. A second has the same distances.", "nearest_atoms_Å": ["Ge 0.00 0.00 0.00", "C 1.35 0.57 -1.35", "C -0.57 -1.35 -1.35", "C -1.35 1.35 -0.57", "C -1.35 -0.57 1.35", "C 0.57 1.35 1.35", "C 1.35 -1.35 0.57"]}, "Bader_charges_and_volumes_in_HSE06": "Ge +1.87 e and 6.9 Å³", "elastic_dipole_eV": {"HSE06": [16.8, 16.8, 16.8, -16.6, 16.6, 16.6], "DD-r²SCAN": [16.7, 16.7, 16.7, -16.9, 16.9, 16.9], "r²SCAN": [16.2, 16.2, 16.2, -16.5, 16.5, 16.5]}, "relaxation_volume_Å3": {"HSE06": 5.7, "DD-r²SCAN": 5.7, "r²SCAN": 5.8}, "relaxation_volume_with_the_Fermi_level_at_the_conduction_band_Å3": {"HSE06": 4.0, "DD-r²SCAN": 4.0, "r²SCAN": 4.1}, "slopes_of_the_formation_energy": {"meV_per_%_of_biaxial_strain": {"(0 0 1), (0 1 0), (1 0 0)": {"HSE06": -296, "DD-r²SCAN": -297, "r²SCAN": -289}}, "meV_per_%_of_strain_under_uniaxial_stress": {"[1 1 0], [1 0 1], [0 1 -1]": {"HSE06": -314, "DD-r²SCAN": -318, "r²SCAN": -310}, "[1 -1 0], [1 0 -1], [0 1 1]": {"HSE06": 21, "DD-r²SCAN": 24, "r²SCAN": 24}}}}], "levels": [{"transition": "(0/-1)", "above_the_valence_band_eV": {"HSE06": 1.94, "DD-r²SCAN": 2.06, "r²SCAN": 1.53}, "growth_of_its_distance_from_the_valence_band_meV_per_GPa": {"HSE06": 1, "DD-r²SCAN": 1, "r²SCAN": 1}, "growth_of_its_distance_from_the_conduction_band_meV_per_GPa": {"HSE06": 4, "DD-r²SCAN": 5, "r²SCAN": 4}}, {"transition": "(-1/-2)", "above_the_valence_band_eV": {"HSE06": 2.79, "DD-r²SCAN": 2.9, "r²SCAN": 2.38}, "growth_of_its_distance_from_the_valence_band_meV_per_GPa": {"HSE06": 2, "DD-r²SCAN": 2, "r²SCAN": 2}, "growth_of_its_distance_from_the_conduction_band_meV_per_GPa": {"HSE06": 3, "DD-r²SCAN": 3, "r²SCAN": 3}}], "agreement_of_the_methods": "Each of the defect's volumes and slopes has 3 methods. Of the 18 that aren't close to zero, they agree on every sign, and their range is a median 3% of the largest size.", "series_in_HSE06": {"hydrostatic_pressure": {"volume_change_%": [-1.5, 0.0, 1.5], "pressure_GPa": [7.27, 0.0, -6.85], "band_gap_eV": [5.365, 5.327, 5.29], "charge_0": {"change_in_formation_energy_meV": [230, 0, -230], "mean_distance_from_Ge_to_its_6_nearest_C_Å": [2.002, 2.014, 2.025], "mean_distance_from_an_empty_site_of_C_to_its_neighbours_less_any_that_has_left_its_site_Å": [1.639, 1.65, 1.66]}, "charge_-1": {"change_in_formation_energy_meV": [237, 0, -237], "mean_distance_from_Ge_to_its_6_nearest_C_Å": [1.994, 2.005, 2.016], "mean_distance_from_an_empty_site_of_C_to_its_neighbours_less_any_that_has_left_its_site_Å": [1.633, 1.643, 1.652]}, "charge_-2": {"change_in_formation_energy_meV": [253, 0, -253], "mean_distance_from_Ge_to_its_6_nearest_C_Å": [1.988, 1.998, 2.009], "mean_distance_from_an_empty_site_of_C_to_its_neighbours_less_any_that_has_left_its_site_Å": [1.628, 1.638, 1.647]}, "(0/-1)_above_the_valence_band_eV": [1.943, 1.936, 1.93], "(-1/-2)_above_the_valence_band_eV": [2.811, 2.795, 2.779]}, "biaxial_strain_on_(0 0 1)_unless_another_is_named": {"strain_%": [-2.0, -1.0, 0.0, 1.0, 2.0], "stress_GPa": [-26.75, -12.89, 0.0, 11.97, 23.08], "volume_change_per_unit_strain": 1.76, "band_gap_eV": [5.068, 5.2, 5.327, 4.951, 4.59], "rise_of_the_valence_top_beyond_its_mean_slope_meV": [146, 69, 0, 130, 254], "what_spin–orbit_coupling_would_add_to_that_rise_meV": [0, 0, 0, -5, -5], "charge_0": {"change_in_formation_energy_meV": [506, 262, 0, -277, -569], "mean_distance_from_Ge_to_its_6_nearest_C_Å": [1.987, 2.0, 2.014, 2.028, 2.042], "mean_distance_from_an_empty_site_of_C_to_its_neighbours_less_any_that_has_left_its_site_Å": [1.626, 1.638, 1.65, 1.662, 1.675]}, "charge_-1": {"plane": ["(0 0 1)", "(0 0 1)", null, "(0 1 0)", "(0 1 0)"], "change_in_formation_energy_meV": [297, 162, 0, -447, -896], "mean_distance_from_Ge_to_its_6_nearest_C_Å": [1.979, 1.992, 2.005, 2.018, 2.032], "mean_distance_from_an_empty_site_of_C_to_its_neighbours_less_any_that_has_left_its_site_Å": [1.619, 1.631, 1.643, 1.654, 1.666]}, "charge_-2": {"change_in_formation_energy_meV": [282, 153, 0, -560, -1119], "mean_distance_from_Ge_to_its_6_nearest_C_Å": [1.974, 1.986, 1.998, 2.011, 2.024], "mean_distance_from_an_empty_site_of_C_to_its_neighbours_less_any_that_has_left_its_site_Å": [1.616, 1.627, 1.638, 1.649, 1.661]}, "(0/-1)_above_the_valence_band_eV": [1.727, 1.837, 1.936, 1.767, 1.609], "(-1/-2)_above_the_valence_band_eV": [2.78, 2.785, 2.795, 2.681, 2.572]}, "uniaxial_stress_along_[1 1 0]_unless_another_is_named": {"strain_%": [-1.0, 0.0, 1.0], "stress_GPa": [-12.67, 0.0, 11.93], "volume_change_per_unit_strain": 0.87, "band_gap_eV": [5.246, 5.327, 5.129], "rise_of_the_valence_top_beyond_its_mean_slope_meV": [52, 0, 63], "what_spin–orbit_coupling_would_add_to_that_rise_meV": [-4, 0, -4], "charge_0": {"direction": ["[1 1 0]", null, "[1 -1 0]"], "change_in_formation_energy_meV": [-16, 0, -282], "mean_distance_from_Ge_to_its_6_nearest_C_Å": [2.007, 2.014, 2.021], "mean_distance_from_an_empty_site_of_C_to_its_neighbours_less_any_that_has_left_its_site_Å": [1.647, 1.65, 1.659]}, "charge_-1": {"direction": ["[1 1 0]", null, "[1 0 -1]"], "change_in_formation_energy_meV": [-75, 0, -389], "mean_distance_from_Ge_to_its_6_nearest_C_Å": [1.999, 2.005, 2.011], "mean_distance_from_an_empty_site_of_C_to_its_neighbours_less_any_that_has_left_its_site_Å": [1.64, 1.643, 1.651]}, "charge_-2": {"direction": ["[1 -1 0]", null, "[1 1 0]"], "change_in_formation_energy_meV": [-131, 0, -440], "mean_distance_from_Ge_to_its_6_nearest_C_Å": [1.992, 1.998, 2.004], "mean_distance_from_an_empty_site_of_C_to_its_neighbours_less_any_that_has_left_its_site_Å": [1.635, 1.638, 1.646]}, "(0/-1)_above_the_valence_band_eV": [1.878, 1.936, 1.829], "(-1/-2)_above_the_valence_band_eV": [2.739, 2.795, 2.744]}}, "run_times": ["HSE06 relaxation and search for lower states of the perfect supercell, in the DFT code (256 atoms): 571 s on 8 vCPUs (AMD EPYC).", "HSE06 relaxation and search for lower states, in the DFT code, 3 runs (255 atoms): 25 to 44 s each on one H100.", "HSE06 relaxations and searches for lower states under strain of the perfect supercell, in the DFT code, 3 runs (256 atoms): 35 to 52 s each on one H200.", "HSE06 relaxations and searches for lower states under strain of the perfect supercell, in the DFT code, 3 runs (256 atoms): 32 to 60 s each on one H100.", "HSE06 relaxations and searches for lower states under strain, in the DFT code, 3 runs (255 atoms): 130 to 156 s each on one H100.", "DD-r²SCAN relaxation and search for lower states of the perfect supercell, in the DFT code (256 atoms): 37 s on one H200.", "DD-r²SCAN relaxation and search for lower states, in the DFT code, 3 runs (255 atoms): 32 to 55 s each on one H100.", "r²SCAN relaxation and search for lower states of the perfect supercell, in the DFT code (256 atoms): 114 s on 8 vCPUs (AMD EPYC).", "r²SCAN relaxation and search for lower states, in the DFT code, 3 runs (255 atoms): 145 to 291 s each on 8 vCPUs (AMD EPYC, Intel Xeon)."]}